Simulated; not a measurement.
{"what": "One F atom of 25 eV hits Si(100)-(2×1), with one Cl on each dimer atom, along the normal, as an ion from a plasma would", "aimed_at": "point 1 of an evenly scattered sequence", "series": "Other records change one of the energy, the projectile, the angle, the aim and the surface.", "method": "Born–Oppenheimer dynamics on r²SCAN forces from plane-wave PAW DFT in VASP, at a cutoff of 400 eV, with the PAW files Si_GW, H_GW, Cl_h and F_GW_new, the Γ point, Gaussian smearing of 0.08 eV and no dipole correction. Our script moved the atoms by velocity Verlet, with a varying time step. The slab was relaxed in r²SCAN, to forces of 0.03 eV/Å, and starts at rest, with no thermal or zero-point motion. The F arrives as a neutral atom with 25 eV far from the surface, and stands for an ion that has been neutralised on its way in. It starts spin-polarised, and the total spin is free to change. The atoms at the slab's back are on weak springs, with friction and a mass of at least 16 daltons, so that they take up the shock as a deep solid would. Atoms over 6.1 Å to the side of the first contact have a weaker friction, which takes up what would have spread sideways, unless the projectile has touched them or they're off their sites. Spin-polarised states are tried as atoms come loose. They're also tried every 70 steps while a bond is broken. From 426 fs on, up to 32 more trials come every four steps while a recoil of B, C, N, O, S, Se, Mo or W that has been torn from its bonds has no moment, or has come back with a high spin (when a lower one is tried), and up to 20 of them every ten steps while a bond is broken and there's no spin. A torn recoil counts as loose. If a trial's state is lower, and the atom or group that gains the moment is loose, that gets the difference back as motion, having been pulled back by too high a state. Otherwise the difference is lost. Whatever comes clear of the slab is taken out of the cell, and its energy is corrected for the rest of its way by calculating it and the slab apart. The run ends 60 fs after the last atom had 1 eV or was on its way out, or at a limit of time or steps. It goes on for up to 510 fs after the hardest collision while a halogen, or a projectile heavier than He, is driven in and most of the energy is potential, since it may then rebound. If a bond has changed, an atom other than H is over 2 Å from its place, or the slab has gained or lost an atom, it's then relaxed with its back held, which is a sudden quench.", "surface": "The slab was cut from the bulk crystal, with 7 atomic layers and an H-capped back. The lowest 2 layers and their H are held. For this impact it was repeated sideways, to 2 times the area and thickened by 2.7 Å of its crystal. The cell is Si₁₄₄Cl₁₆H₃₂, over 236 Å², and 13.6 Å thick. Here only 64 atoms count as its back, and the rest are free.", "known_errors": "This is one trajectory, and no yield or mean. The first collision changes smoothly with the aim and the energy, but what leaves and what damage stays can change wholly with a shift of a few tenths of an Å, as a real surface's vibrations would bring. The surface is undamaged, where one under a plasma is soon disordered. The electrons stay in their ground state, so an ion's neutralisation energy and any heating of the electrons are left out. Along the part of its path that lies no more than 1 Å outside the slab, Lindhard and Scharff's formula puts the projectile's loss to them at 1.9 eV (8% of its energy), which is only a rough guide for so slow an atom. The usual cells' sizes and frictions were tested with the learned potential NEP89 and a ZBL repulsion, on 780 impacts of Ar at 25 to 75 eV on 13 surfaces, against cells of about 800 to 1,500 atoms, which for the amorphous ones were wider but no deeper. The projectile's fate was the same in 97%, and the energy that it kept differed by a mean 0.4% of the impact's. Where either cell lost an atom off its top, both lost as many in about 70%. The counts of broken bonds differed by 28% of their mean. This sort of impact hasn't been checked against measurements.", "depths": "Depths count down from the host's top, which is the highest atom of its own elements in the slab at rest, outside any loose molecule, and are negative above that. Bonds are judged by distance.", "first_atoms_near_the_line_of_flight_in_r²SCAN": [{"atom": "Si", "depth_Å": 1.21, "off_the_line_by_Å": 1.91, "bonded_to": "4 Si", "its_shortest_bond_Å": 2.35}, {"atom": "Si", "depth_Å": 2.45, "off_the_line_by_Å": 0.14, "bonded_to": "4 Si", "its_shortest_bond_Å": 2.37}, {"atom": "Si", "depth_Å": 3.84, "off_the_line_by_Å": 1.84, "bonded_to": "4 Si", "its_shortest_bond_Å": 2.37}, {"atom": "Si", "depth_Å": 6.65, "off_the_line_by_Å": 1.81, "bonded_to": "4 Si", "its_shortest_bond_Å": 2.34}], "outcome_in_r²SCAN": "The F hasn't left by the end, when it's 1.1 Å beneath the host's top, with 0.0 eV of kinetic energy. Nothing leaves within 552 fs. The impact reaches the slab's back, so the slab wasn't relaxed.", "the_trajectory_in_r²SCAN": {"fs": 552, "steps": 283, "the_projectile's_greatest_depth_Å": 1.52, "its_closest_approaches_Å": {"Cl": 2.59, "Si": 1.09}, "falls_to_a_lower_electronic_state": ["0.25 eV at 70 fs"], "greatest_kinetic_energy_of_one_of_the_slab's_atoms_eV": {"Si": {"in_the_trajectory": 22.56, "from_a_head-on_collision_of_two_free_atoms": 24.07}, "Cl": {"in_the_trajectory": 0.3, "from_a_head-on_collision_of_two_free_atoms": 22.72}}, "where_the_energy_is_at_the_end_eV": {"the_motion_of_all_that_left": 0.0, "the_motion_of_all_that_stayed": 5.6, "potential_energy": 5.18, "taken_up_by_friction": 13.81, "lost_in_changes_of_electronic_state": 0.28, "lost_by_the_total's_error": 0.13}, "some_steps": {"columns": ["fs", "the projectile's depth, Å", "its kinetic energy, eV", "its nearest atom, Å", "the slab's kinetic energy, eV", "the potential energy, eV"], "rows": [[0.6, -3.9, 25.46, "Cl 3.25", 0.0, -0.46], [4.5, -3.27, 25.45, "Cl 2.91", 0.0, -0.47], [8.4, -2.64, 25.43, "Cl 2.68", 0.01, -0.45], [12.3, -2.01, 25.5, "Cl 2.59", 0.02, -0.51], [16.2, -1.38, 25.81, "Cl 2.65", 0.02, -0.78], [20.1, -0.75, 26.54, "Si 2.74", 0.03, -1.51], [23.9, -0.12, 27.27, "Si 2.33", 0.04, -2.24], [27.7, 0.51, 26.85, "Si 1.93", 0.03, -1.83], [34.5, 1.47, 4.14, "Si 1.09", 6.85, 14.24], [56.0, 1.01, 1.75, "Si 1.54", 20.36, 2.91], [186.9, 1.13, 0.12, "Si 1.73", 6.81, 14.46], [354.4, 0.53, 0.06, "Si 1.78", 6.67, 9.64], [521.9, 1.21, 0.03, "Si 1.76", 4.41, 7.03]]}}, "the_hardest_collision": {"about": "The step with the greatest force on the projectile, before anything had left. Its potential energy counts from the slab at rest and the projectile far away, and is a single point in each method on r²SCAN's structures. ", "fs": 34.5, "depth_Å": 1.47, "nearest_atom": "Si", "distance_Å": 1.09, "r²SCAN_force_eV_per_Å": 80.6, "the_projectile's_kinetic_energy_eV": 4.14, "potential_energy_eV": {"r²SCAN": 14.24, "r²SCAN+rVV10": 14.16, "PBEsol": 13.64, "RPBE": 15.04}, "the_methods'_spread": "1.40 eV, which is 6% of the impact's energy"}, "starting_structure": {"about": "36 atoms at and beneath the first contact, relaxed in r²SCAN. All places are in Cartesian Å, with x and y from the aim, and z from the host's top. The line of flight crosses x = y = 0 at z = 3.93.", "cell": [[10.872, 10.872, 0.0], [-10.872, 10.872, 0.0], [0.0, 0.0, 27.6]], "r²SCAN_gap_on_these_k-points_eV": 1.22, "atoms": ["Cl -0.15 2.74 1.94", "Cl -2.87 0.03 1.94", "Cl 2.59 0.01 1.93", "Cl -0.13 -2.71 1.93", "Si -0.64 3.23 0.00", "Si -3.36 0.52 0.00", "Si 4.79 -2.20 0.00", "Si 2.08 -4.92 0.00", "Si 3.08 -0.49 0.00", "Si 0.37 -3.21 0.00", "Si -2.35 4.94 0.00", "Si -5.07 2.23 0.00", "Si -1.56 1.44 -1.21", "Si 1.16 4.16 -1.21", "Si -4.28 -1.28 -1.21", "Si 3.87 -4.00 -1.21", "Si 1.29 -1.41 -1.21", "Si 4.01 1.30 -1.21", "Si -1.43 -4.13 -1.21", "Si -4.15 4.02 -1.21", "Si -0.14 0.01 -2.45", "Si 2.58 2.73 -2.45", "Si -2.86 -2.70 -2.45", "Si 2.58 -2.71 -2.69", "Si -2.85 2.73 -2.69", "Si 5.30 0.01 -2.69", "Si 1.22 1.37 -3.84", "Si -1.49 -1.35 -3.84", "Si 3.94 -1.35 -4.02", "Si 1.23 -4.07 -4.02", "Si -1.49 4.08 -4.02", "Si -4.21 1.37 -4.02", "Si 2.56 0.04 -5.29", "Si -0.16 -2.68 -5.29", "Si -0.10 2.70 -5.29", "Si -2.82 -0.02 -5.29"]}, "run_times": ["r²SCAN relaxation in VASP (192 atoms): 1,309 s on 32 vCPUs (AMD EPYC).", "single points of a free atom or molecule in VASP, in several spin states (r²SCAN) (1 atoms): 80 s on 16 vCPUs (AMD EPYC).", "a leg of a r²SCAN trajectory in VASP, 12 runs (193 atoms): 4,622 to 17,123 s each on 32 vCPUs (AMD EPYC, Intel Xeon).", "single points in VASP (r²SCAN, r²SCAN+rVV10, PBEsol, RPBE), 2 runs (192 to 193 atoms): 622 to 635 s each on 32 vCPUs (AMD EPYC).", "single points of a free atom or molecule in VASP, in several spin states (r²SCAN, r²SCAN+rVV10, PBEsol, RPBE) (1 atoms): 267 s on 16 vCPUs (AMD EPYC).", "r²SCAN single point in VASP, with Bader's charges by critic2 (192 atoms): 836 s on 32 vCPUs (Intel Xeon)."]}